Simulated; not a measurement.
{"material": "P2₁/m V₂O₅(001) on P-3m1 Pr₂O₂S(0001)", "family": "junctions of semiconductors and insulators", "design": {"substrate": "Pr2O2S", "film": "V2O5", "fit": 1}, "method": "One abrupt interface between two stoichiometric slabs in vacuum, at 0 K, with the film strained to the substrate. Indices are on the axes of each space group's standard setting. Each crystal was relaxed beforehand in r²SCAN+rVV10 in VASP. The learned potential PET-MAD ranked its faces and endings, and with D3 chose the arrangement, and but for magnetic metals and some other magnets set the film's thinning and inner displacements and each slab's far face, which DFT holds as they are. r²SCAN+rVV10 in our DFT code (PAW, 480 eV, dipole correction) relaxed up to 6 Å on each side of the interface, and the same atoms of each slab alone, for up to three pairs of endings. The values are those of the pair with the highest work of separation less the cost of its two cuts, which is the potential's less what the bare slabs gain in DFT. Band edges are those of the unstrained bulk crystals in HSE06, plus any spin–orbit shift from r²SCAN in VASP, lined up by the atoms' potentials in each slab's middle, and followed to the interface along any field there.", "check_against_measurements": {"summary": "The valence offsets were compared with published measurements on 103 pairs, whatever face was measured, and the conduction offsets on 40, many of them derived from measured gaps. They were 0.91 and 0.93 eV off (root mean square). Half of the valence offsets were within 0.38 eV, but 19 missed by over 1 eV, and the worst by 3.9 eV. Sorted afterwards, those with a face that is said to be made neutral by a partly filled plane, or with a warning of a field, did no better than predicting no change, and those with a gap of over 6 eV were about 1.2 eV off. The work and the dipole are unchecked. About a fifth of the library was added after this comparison: most of its magnets, ordered alloys and semimetals, every crystal of over 24 atoms, and those with Pr, Nd or a noble gas.", "properties": {"valence offset": {"bar": "missed, with a mean error in a change of 0.92 eV, against a bar of 0.35 and 1.76 for predicting no change", "least_change_taken_as_resolved": "0.95 eV"}, "conduction offset": {"bar": "missed, with a mean error in a change of 0.70 eV, against a bar of 0.35 and 1.42 for predicting no change", "least_change_taken_as_resolved": "0.95 eV"}}}, "warnings": ["The 4f electrons of Pr are held in the core, as for a trivalent atom, by pslibrary's PAW files with an added f projector that was set by agreement with VASP.", "In real Pr₂O₂S, 4f levels can lie inside this gap, which may then be narrower by over 1 eV, with a higher valence edge, and neither code has them.", "Nothing tests how far the two crystals would react in time, or whether this interface could be grown. Other faces, endings or oxygen contents can give very different values."], "caution": "Some of these results are doubtful; see the notes after them.", "substrate": {"formula": "Pr2O2S", "space_group": "P-3m1", "lattice_lengths_A": [3.997, 3.997, 6.865], "face": "(0001)", "cells_in_the_ending": 1, "outer_planes_before_relaxing": "O, Pr at 0.6 Å, S at 2.5 Å", "on_the_relaxed_bare_face": "each element's outermost atom lies at a depth of 0.0 Å for O, 0.6 Å for Pr and 2.5 Å for S", "hse06_gap_eV": 3.88, "r2scan_rvv10_gap_without_spin_orbit_coupling_eV": 3.16, "spin_orbit_coupling_included": true, "bare_ionisation_energy_eV": 5.63, "bare_electron_affinity_eV": 1.75}, "film": {"formula": "V2O5", "space_group": "P2_1/m", "lattice_lengths_A": [6.248, 3.549, 6.996], "face": "(001)", "cells_in_the_ending": 1, "outer_planes_before_relaxing": "O, VO at 1.5 Å, O₂ at 2.2 Å, V at 2.8 Å", "on_the_relaxed_bare_face": "each element's outermost atom lies at a depth of 0.0 Å for O and 1.5 Å for V", "note": "The lattice lengths are the unstrained crystal's, and the bare levels the strained film's.", "hse06_gap_eV": 2.83, "r2scan_rvv10_gap_without_spin_orbit_coupling_eV": 1.75, "spin_orbit_coupling_included": false, "bare_ionisation_energy_eV": 9.76, "bare_electron_affinity_eV": 6.93}, "fit": "2 cells of V₂O₅(001) on 3 of Pr₂O₂S(0001), with [1-10] along [1-100], in 41.5 Å² and 129 atoms; the film is strained by −2.5% and −4.0% in the plane and +5.2% along its normal", "values": {"valence_offset_eV": -2.13, "conduction_offset_eV": -3.18, "work_of_separation_J_per_m2": 0.49, "shortest_distance_across_A": 2.61, "interface_dipole_eV": 1.99, "alignment": "staggered (type II), with the lower conduction edge in V₂O₅ and the higher valence edge in Pr₂O₂S"}, "standard_errors": {"valence_offset_eV": 0.2, "conduction_offset_eV": 0.2, "interface_dipole_eV": 0.2}, "definitions": {"valence_offset_eV": "The film's valence edge less the substrate's.", "conduction_offset_eV": "The film's conduction edge less the substrate's.", "work_of_separation_J_per_m2": "The energy to part the interface into two relaxed slabs, with the film still strained.", "shortest_distance_across_A": "The shortest distance between an atom of the substrate and one of the film.", "interface_dipole_eV": "How far joining raises the film's levels against the substrate's, from where a common vacuum level puts them.", "standard_errors": "Rough allowances for tied endings, a field in a slab, charge in r²SCAN's bands or a semimetal's gap on the k-mesh. They aren't statistical, and leave out the method's own error."}, "search": ["the learned potential PET-MAD, with D3's dispersion, relaxed 32 placings, and has a work of separation of 0.88 J/m² for this one", "Pr₂O₂S ends, before relaxing and in one cell of its face, in O, Pr at 0.6 Å, S at 2.5 Å", "V₂O₅ ends, before relaxing and in one cell of its face, in O, VO at 1.5 Å, O₂ at 2.2 Å, V at 2.8 Å", "the potential has no spin, and was given La in place of Pr"], "other_endings": [], "bonding": "shortest distance across 2.61 Å (O–Pr, the film's atom first); contacts within 1.17 times their covalent radii and 0.7 Å of both atoms' shortest: O–Pr 4.8 per nm² at 2.61–2.64 Å", "structure": {"cell_A": [[0.0, 6.923, 0.0], [-5.995, -3.461, 0.0], [0.0, 0.0, 56.0]], "symbols": "O Pr S Pr O O Pr S Pr O O Pr S Pr O O Pr S Pr O O Pr S Pr O O Pr S Pr O O Pr S Pr O O Pr S Pr O O Pr S Pr O O O V O O V O O V O O V O O O O V O O V O O V O O V O O O O V O O V O O V O O V O O O O V O O V O O V O O V O O O O V O O V O O V O O V O O O O V O O V O O V O O V O O", "substrate_atoms": 45, "positions_from_the_learned_potential_A": [[-4.0, 2.3, 6.55], [-2.0, 1.15, 7.13], [-4.0, 0.0, 9.12], [-4.0, 2.31, 11.09], [-2.0, 1.15, 11.74], [-4.0, 2.31, 13.51], [-2.0, 1.15, 14.13], [-4.0, 0.0, 16.06], [-4.0, 2.31, 17.98], [-2.0, 1.15, 18.6], [-4.0, 2.31, 20.38], [-2.0, 1.15, 21.09], [-3.99, 0.02, 22.94], [-4.01, 2.32, 25.07], [-2.03, 1.15, 25.55], [-0.0, 2.3, 6.55], [-4.0, -2.31, 7.13], [-0.0, 0.0, 9.12], [-0.01, 2.31, 11.09], [-4.0, -2.31, 11.74], [-0.0, 2.31, 13.51], [-4.0, -2.31, 14.13], [0.0, 0.0, 16.06], [-0.0, 2.31, 17.98], [-4.0, -2.31, 18.6], [-0.0, 2.31, 20.38], [-4.0, -2.3, 21.09], [-0.01, 0.01, 22.96], [-0.01, 2.3, 25.02], [-4.01, -2.23, 25.39], [-2.0, 5.77, 6.55], [-0.01, 4.61, 7.13], [-2.0, 3.46, 9.12], [-2.0, -1.16, 11.09], [-0.0, 4.62, 11.74], [-2.0, 5.77, 13.51], [-0.0, 4.62, 14.13], [-2.0, 3.46, 16.06], [-2.0, 5.77, 17.98], [-0.0, 4.62, 18.6], [-2.0, 5.77, 20.38], [-0.0, 4.61, 21.09], [-2.0, 3.46, 22.96], [-2.0, 5.77, 25.06], [-5.95, 1.09, 25.42], [-1.39, 0.57, 49.45], [-5.55, 0.82, 48.04], [-1.6, 0.93, 47.95], [-0.12, 1.82, 47.33], [-0.74, 6.34, 47.05], [-5.97, 1.53, 46.56], [-4.34, 2.17, 46.01], [-1.97, 1.55, 45.62], [-0.33, 2.17, 45.08], [-5.56, -2.62, 44.56], [-0.19, 5.37, 44.27], [-4.71, 2.77, 43.65], [-0.75, 2.91, 43.62], [-1.43, 0.68, 42.11], [-4.86, 3.0, 42.12], [-5.53, 0.76, 40.61], [-1.6, 0.92, 40.56], [-0.1, 1.75, 39.91], [-0.74, 6.25, 39.76], [-5.95, 1.53, 39.14], [-4.32, 2.17, 38.61], [-1.94, 1.47, 38.26], [-0.31, 2.11, 37.73], [-5.52, -2.61, 37.11], [-0.16, 5.35, 36.95], [-4.67, 2.73, 36.3], [-0.74, 2.88, 36.25], [-1.41, 0.65, 34.75], [-4.84, 2.97, 34.75], [-5.55, 0.77, 33.27], [-1.58, 0.91, 33.23], [-0.11, 1.77, 32.58], [-0.75, 6.3, 32.32], [-5.97, 1.51, 31.81], [-4.33, 2.14, 31.26], [-1.95, 1.5, 30.86], [-0.31, 2.12, 30.35], [-5.54, -2.67, 29.84], [-0.17, 5.31, 29.61], [-4.67, 2.67, 29.0], [-0.73, 2.86, 28.84], [-4.9, 3.01, 27.46], [-4.38, -1.16, 49.45], [-2.56, 2.55, 48.04], [-4.6, -0.8, 47.95], [-3.12, 0.08, 47.33], [-3.74, 4.61, 47.05], [-2.97, 3.27, 46.56], [-1.34, 3.91, 46.01], [-4.97, -0.18, 45.62], [-3.33, 0.44, 45.08], [-2.56, -0.89, 44.56], [-3.19, 3.64, 44.27], [-1.71, 4.5, 43.65], [-3.75, 1.18, 43.62], [-4.43, -1.05, 42.11], [-1.86, 4.73, 42.12], [-2.53, 2.5, 40.61], [-4.59, -0.82, 40.56], [-3.1, 0.02, 39.91], [-3.74, 4.52, 39.76], [-2.95, 3.26, 39.14], [-1.33, 3.9, 38.61], [-4.93, -0.26, 38.26], [-3.31, 0.38, 37.73], [-2.52, -0.88, 37.11], [-3.16, 3.62, 36.95], [-1.67, 4.46, 36.3], [-3.73, 1.15, 36.25], [-4.41, -1.08, 34.75], [-1.84, 4.7, 34.75], [-2.54, 2.51, 33.27], [-4.59, -0.83, 33.22], [-3.12, 0.06, 32.56], [-3.73, 4.58, 32.32], [-2.97, 3.24, 31.81], [-1.33, 3.86, 31.24], [-4.96, -0.24, 30.87], [-3.3, 0.37, 30.42], [-2.55, -0.96, 29.9], [-3.16, 3.56, 29.58], [-1.69, 4.43, 29.01], [-3.74, 1.11, 28.9], [-1.94, 4.88, 27.5]], "relaxed_positions_A": [[-4.0, 2.3, 6.55], [-2.0, 1.15, 7.13], [-4.0, 0.0, 9.12], [-4.0, 2.31, 11.09], [-2.0, 1.15, 11.74], [-4.0, 2.31, 13.51], [-2.0, 1.15, 14.13], [-4.0, 0.0, 16.06], [-4.0, 2.31, 17.98], [-2.0, 1.15, 18.6], [-4.0, 2.31, 20.38], [-2.0, 1.15, 21.01], [-3.98, 0.02, 22.93], [-4.01, 2.33, 24.99], [-2.02, 1.17, 25.5], [-0.0, 2.3, 6.55], [-4.0, -2.31, 7.13], [-0.0, 0.0, 9.12], [-0.01, 2.31, 11.09], [-4.0, -2.31, 11.74], [0.0, 2.31, 13.51], [-4.0, -2.31, 14.13], [0.0, 0.0, 16.06], [0.0, 2.31, 17.98], [-4.0, -2.31, 18.6], [0.0, 2.31, 20.38], [-4.0, -2.31, 21.01], [-0.01, -0.0, 22.94], [-0.01, 2.31, 24.9], [-4.01, -2.24, 25.37], [-2.0, 5.77, 6.55], [-0.01, 4.61, 7.13], [-2.0, 3.46, 9.12], [-2.0, -1.16, 11.09], [0.0, 4.62, 11.74], [-2.0, 5.77, 13.51], [0.0, 4.62, 14.13], [-2.0, 3.46, 16.06], [-2.0, 5.77, 17.98], [0.0, 4.62, 18.6], [-2.0, 5.77, 20.38], [0.0, 4.62, 21.01], [-2.01, 3.46, 22.94], [-2.0, 5.78, 25.0], [-5.96, 1.11, 25.39], [-1.39, 0.54, 49.41], [-5.56, 0.79, 47.99], [-1.61, 0.9, 47.91], [-0.13, 1.78, 47.28], [-0.75, 6.3, 47.0], [-5.98, 1.5, 46.52], [-4.35, 2.14, 45.97], [-1.98, 1.51, 45.58], [-0.34, 2.13, 45.04], [-5.57, -2.66, 44.52], [-0.2, 5.33, 44.22], [-4.71, 2.73, 43.61], [-0.76, 2.88, 43.58], [-1.44, 0.64, 42.07], [-4.86, 2.96, 42.07], [-5.53, 0.73, 40.57], [-1.6, 0.88, 40.52], [-0.11, 1.72, 39.87], [-0.75, 6.21, 39.72], [-5.96, 1.5, 39.09], [-4.33, 2.13, 38.56], [-1.94, 1.44, 38.22], [-0.32, 2.08, 37.69], [-5.53, -2.64, 37.07], [-0.17, 5.32, 36.91], [-4.68, 2.69, 36.26], [-0.74, 2.85, 36.21], [-1.42, 0.61, 34.71], [-4.85, 2.93, 34.71], [-5.55, 0.76, 33.22], [-1.6, 0.9, 33.18], [-0.12, 1.76, 32.55], [-0.75, 6.3, 32.29], [-5.97, 1.51, 31.76], [-4.33, 2.12, 31.23], [-1.95, 1.49, 30.85], [-0.31, 2.1, 30.32], [-5.54, -2.69, 29.78], [-0.16, 5.29, 29.58], [-4.66, 2.68, 28.95], [-0.74, 2.85, 28.83], [-4.86, 2.96, 27.4], [-4.39, -1.2, 49.41], [-2.56, 2.52, 47.99], [-4.61, -0.83, 47.91], [-3.13, 0.05, 47.28], [-3.75, 4.57, 47.0], [-2.98, 3.23, 46.52], [-1.35, 3.87, 45.97], [-4.98, -0.22, 45.58], [-3.34, 0.4, 45.04], [-2.57, -0.92, 44.52], [-3.2, 3.6, 44.22], [-1.72, 4.46, 43.61], [-3.76, 1.15, 43.58], [-4.43, -1.09, 42.07], [-1.87, 4.7, 42.07], [-2.54, 2.46, 40.57], [-4.6, -0.85, 40.52], [-3.11, -0.01, 39.87], [-3.75, 4.48, 39.72], [-2.96, 3.23, 39.09], [-1.33, 3.86, 38.56], [-4.94, -0.29, 38.22], [-3.32, 0.35, 37.69], [-2.53, -0.91, 37.07], [-3.17, 3.58, 36.91], [-1.68, 4.42, 36.26], [-3.74, 1.12, 36.21], [-4.42, -1.12, 34.71], [-1.85, 4.66, 34.71], [-2.54, 2.5, 33.22], [-4.6, -0.84, 33.18], [-3.12, 0.05, 32.54], [-3.73, 4.57, 32.29], [-2.97, 3.24, 31.77], [-1.33, 3.85, 31.21], [-4.96, -0.24, 30.86], [-3.3, 0.36, 30.38], [-2.54, -0.98, 29.87], [-3.16, 3.55, 29.55], [-1.68, 4.45, 28.96], [-3.73, 1.08, 28.88], [-1.91, 4.9, 27.46]], "largest_force_eV_per_A": 0.074}, "notes_on_the_results": {"warnings": ["In r²SCAN's narrower gaps the two crystals' bands overlap, so charge that passes between them may make the offsets too small."]}, "run_times": ["structure search with the learned potential PET-MAD and D3 (129 atoms): 453 s on 16 vCPUs (AMD EPYC).", "r²SCAN+rVV10 potentials and edges of a bulk crystal in our DFT code, 2 runs (5 to 14 atoms): 5 to 6 s each on 16 vCPUs (AMD EPYC).", "HSE06 band edges of a bulk crystal in our DFT code (5 atoms): 16 s on 16 vCPUs (AMD EPYC).", "HSE06 band edges of a bulk crystal in our DFT code (14 atoms): 11 s on 16 vCPUs (AMD EPYC).", "r²SCAN+rVV10 relaxation of a slab in our DFT code, 3 runs (45 to 129 atoms): 68 to 717 s each on 16 vCPUs (AMD EPYC).", "r²SCAN+rVV10 single point of a slab in our DFT code, 3 runs (45 to 129 atoms): 30 to 297 s each on 16 vCPUs (Intel Xeon)."]}